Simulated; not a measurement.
{"formula": "Ti3AgC", "space_group": "Cmcm", "property": "orbital make-up of the electronic states", "method": {"name": "r²SCAN, with Löwdin's projections of the states", "program": "our DFT code", "known_error": "In our tests on 61 crystals, our DFT code and VASP agreed within 0.05 eV on a centre and 1 point on a share nine times in ten, but another choice of orbitals often changes a share by 10 to 60% of itself, and typically moves a centre by 0.1 eV, or by 0.3 for an early metal's d and 0.7 for a metal's p."}, "notes": ["Our DFT code projects the states on free atoms' orbitals, made orthogonal by Löwdin's method, and our own script averages over energy, so counts and shares are approximate.", "A shell's centre is the mean energy of the middle 80% of its filled states, over all its element's atoms, and its marks are the means around their 10% and 90% points. Its count includes its share of the bonds, so a formally empty shell has one too.", "Energies are from the Fermi level, and states are counted down to −12 eV, or −17 for Ti 3d and C 2p. A shell may have gaps between its marks, so its centre is a mean and needn't be a level. Weight in a distant band can pull a mark far out, and the centre too.", "Densities of states are of both spins, and are converged to about 5%, except beside narrow peaks and in dips. Those at the Fermi level are averaged over about 0.1 eV, so beside a steep edge they take in its tail.", "The rest of the states lies in shells that aren't named, such as most elements' outer s, or in no orbital, as between the atoms. Most metals' empty p shells aren't projected on, so their neighbours' counts and shares take in part of that weight."], "structure": {"cell": {"a": 3.091, "b": 11.326, "c": 8.426}, "sites": [["Ti", "4c", 0, 0.0394, 0.25], ["Ti", "8f", 0, 0.3803, 0.048], ["Ag", "4c", 0, 0.7454, 0.25], ["C", "4a", 0, 0, 0]], "relaxed_in": "r²SCAN", "starting_structure": "a guess, made by putting other elements into a known structure and scaling its cell"}, "values": {"filled_shells": {"Ti 3d": {"electrons_per_atom": 2.8, "centre_eV": -1.8, "lower_mark_eV": -5.4, "upper_mark_eV": -0.3}, "Ag 4d": {"electrons_per_atom": 9.7, "centre_eV": -5.47, "lower_mark_eV": -5.9, "upper_mark_eV": -4.7}, "C 2p": {"electrons_per_atom": 3.4, "centre_eV": -3.51, "lower_mark_eV": -5.0, "upper_mark_eV": -2.3}}, "states_at_the_fermi_level_per_eV_per_atom": 0.78, "mean_states_per_eV_per_atom_in_ranges_from_the_fermi_level": {"−1.5 to 0 eV": 0.85, "−0.3 to 0 eV": 0.68, "0 to 0.3 eV": 0.85, "0 to 1.5 eV": 0.82}, "shares_at_the_fermi_level_percent": {"Ti 3d": 85, "Ag 4d": 3, "C 2p": 2, "the rest": 11}, "states_at_the_fermi_level_per_eV_per_atom_of_its_element": {"Ti 3d": 1.1, "Ag 4d": 0.11, "C 2p": 0.063}}, "ground_state": {"method": "r²SCAN", "program": "our DFT code", "energy_above_hull_meV_per_atom": 56, "magnetic_order": "none"}, "notes_on_the_results": {"notes": ["Within 1.5 eV of the Fermi level the density of states, per eV and atom and averaged over about 0.1 eV, is highest (1.23) at −0.90 eV. Within 1.5 eV of the Fermi level it is lowest (0.34) at the lower end of that range."]}, "run_times": {"this_property": ["Our DFT code, r²SCAN single point with density of states (10 atoms, 720 k-points, 3,872-point k-mesh for the density of states): 21 s on 16 vCPUs (AMD EPYC)."]}}